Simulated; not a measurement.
{"reaction": "Al(CH3CH(CH3)O)(CH3)2 + AlCl3 → Al(CH3CH(CH3)O)(CH3)Cl + Al(CH3)Cl2", "what": "Exchange of ligands in the gas: CH3 on Al changes places with Cl on the Al of AlCl3.", "abbreviations": {"CH3CH(CH3)O": "isopropoxide"}, "about": "One reaction of two uncharged molecules in the gas. The first is a precursor for atomic layer or chemical vapour deposition, a fragment of one or the product of its earlier exchanges, and the other a co-reactant, etchant, by-product or radical that it may meet. Such reactions run where doses overlap, and are only analogues of those on a surface. The reaction was listed by rule, so the same pair may react faster in another way, and its molecules may never have been made. Each is taken as a monomer, though some, such as BH3 and many of Al's, dimerise. Formulas show which atoms are joined, and no multiple bonds.", "method": {"program": "PySCF 2.15.1, in Gaussian basis sets with density fitting. Elements beyond Kr have scalar-relativistic core potentials, and lighter ones no relativity.", "search": "The learned potential OrbMol-v2 searched each molecule's shapes, conformers and spins. It sought the path from random guesses with the bonds half made, and by drawing the free molecules together, and followed each saddle down on both sides. Isomers of one complex are taken to interconvert freely.", "structures": "The lowest few forms of each molecule and the lowest path's saddles were relaxed in ωB97X-D3(BJ), in def2-TZVP with def2-SVP on C and H. So were that path's intermediates, and the reactants' complex and the deepest one where the potential binds them by over 34 kJ/mol, in one whole spin. That functional also gave the harmonic vibrations (by finite differences), the dipoles, the Mayer bond orders and the Hirshfeld charges, whose free atoms are spherical, spin-restricted Hartree–Fock ones.", "energies": "Single points on those structures in def2-TZVPD, with no counterpoise correction. ωB97M-V is the main method, and each molecule has the spin that is lowest in it. Open shells are unrestricted, and so is a singlet saddle, pair's complex or molecule with a partly filled d shell, where ωB97X-D3(BJ) finds that lower. Those states were tested for stability only in that functional, from which the others start. The d⁰ molecules of Cr, Ru and Os were tested too, unless a doubt says otherwise, but are taken as open shells only where all four functionals prefer that by 8 kJ/mol or more, since exact exchange favours it. Other singlet molecules are restricted and untested. r²SCAN has no exact exchange, and usually puts barriers too low. Spin–orbit coupling is left out, but for the levels of free O, OH and halogen atoms, which are from separate first-order PBE0 runs in our DFT code.", "CCSD(T)": "On restricted Hartree–Fock orbitals with a frozen core, in def2-TZVPP, plus MP2's change on going to def2-QZVPP. It isn't extrapolated to a complete basis. Transition metals' outer s and p shells, and the d shells of Ga to Br and In to I, are correlated in these valence bases with no counterpoise correction, which overbinds their saddles and complexes (by up to 26 kJ/mol, or 39%, in a few tests in MP2).", "thermal_terms": "Ideal gases at 1 bar, of rigid rotors with unscaled harmonic vibrations, each in one conformer. The entropy of modes under about 100 cm⁻¹ is damped by Grimme's formula. All the methods share these terms.", "rates": "Transition-state theory from the free reactants over each saddle, with Eckart's tunnelling. That is in series with their meeting, as hard spheres 5 Å across, and with the products' parting, by detailed balance with such a meeting (or for a single product, with its falling apart at kT/h). They're forward rates, in the limit of high pressure, with any complex in a steady state. An error of 10 kJ/mol changes one eightfold at 300 °C. The shared entropies' error can be tenfold too, and isn't in the spread."}, "known_errors": ["Against measurements on small molecules, ωB97M-V missed three of our five marks. Its reaction enthalpies are off by 7 kJ/mol on average (8%) in 27 cases with no transition metal, which passed, and by 20 (24%) in 14 with one, which missed. Its 16 rates of abstraction are off threefold on average, which passed. Its 12 other rates are off twentyfold, and their changes between like cases by 106%, which missed. The worst are its only two of transition metals: Ti(NMe2)4 with NH3 is ten million times too slow, for no known reason, and Fe(CO)4 with H2, which changes spin, 20,000 times too fast. Its 20 activation energies are off by 7 kJ/mol (42%), which missed. In that order CCSD(T), which lacks that Ti case, is off by 6%, 16%, elevenfold, eightfold and 21%. Four more cases have no calculated rate. Nearly all the rates are of silanes and germanes, and none is of Mo, W, Ru, Rh or Ir, nor of an exchange between centres, a silylation, an addition to an oxo or a transfer of O.", "In 47 random cases with a rate, most of them small, a separate search from other random starts gave one over ten times higher in 1 (2%), by 300,000 times, and over ten times lower in 2.", "DFT refines only the potential's lowest saddle for a stage, unless that fails. "], "molecules": {"Al(CH3CH(CH3)O)(CH3)2": {"spin": "singlet", "reacting_bonds": ["Al–C 1.95 Å, order 1.08"], "charges_e": ["Al +0.61"], "dipole_D": 0.99, "symmetry_number": 1}, "AlCl3": {"spin": "singlet", "reacting_bonds": ["Al–Cl 2.07 Å, order 1.27"], "charges_e": ["Al +0.54"], "dipole_D": 0.0, "symmetry_number": 6}, "Al(CH3CH(CH3)O)(CH3)Cl": {"spin": "singlet", "reacting_bonds": ["Al–Cl 2.11 Å, order 1.14"], "charges_e": ["Al +0.60"], "dipole_D": 1.15, "symmetry_number": 1}, "Al(CH3)Cl2": {"spin": "singlet", "reacting_bonds": ["Al–C 1.93 Å, order 1.13"], "charges_e": ["Al +0.56"], "dipole_D": 2.13, "symmetry_number": 2}}, "reaction_enthalpy_at_298_K_kJ_mol": {"ωB97M-V": -29.8, "PW6B95-D3(BJ)": -31.0, "PBE0-D3(BJ)": -30.5, "r²SCAN-D4": -28.7, "CCSD(T)": -26.9, "range": "4.1 kJ/mol, 14% of their mean size", "signs": "agree"}, "of_which_zero_point_kJ_mol": 2.1, "reaction_entropy_at_298_K_J_mol_K": -5.4, "ωB97M-V_reaction_free_energy_at_1_bar_kJ_mol": {"100 °C": -27.8, "200 °C": -27.3, "300 °C": -26.8, "400 °C": -26.2}, "paths": [{"whole_spin": "singlet", "tries": 100, "path": "The lowest found. A lower one may exist.", "stages": [{"no_barrier": "On the potential the free reactants can fall together into an intermediate with both the old and the new bonds with no barrier. ωB97X-D3(BJ) single points at 27 places on that approach, from +3 to -148 kJ/mol over those molecules in their lowest spins, show none over 4 kJ/mol, though one between two of them wouldn't show, and that functional and basis tend to bind more than ωB97M-V does."}, {"no_barrier": "On the potential the free products can fall together into an intermediate with both the old and the new bonds with no barrier. ωB97X-D3(BJ) single points at 24 places on that approach, from +3 to -117 kJ/mol over those molecules in their lowest spins, show none over 4 kJ/mol, though one between two of them wouldn't show, and that functional and basis tend to bind more than ωB97M-V does."}], "lowest_complexes_found": [{"what": "the products' complex", "enthalpy_over_the_free_reactants_at_298_K_kJ_mol": {"ωB97M-V": -239.7, "PW6B95-D3(BJ)": -242.2, "PBE0-D3(BJ)": -241.7, "r²SCAN-D4": -239.4, "range": "2.8 kJ/mol, 1% of their mean size", "signs": "agree"}, "entropy_at_298_K_J_mol_K": -201.3, "parting": ["Al–C 4.38 Å, order 0.00", "Al–Cl 4.35 Å, order 0.00"], "forming": ["Al–Cl 2.11 Å, order 1.15", "Al–C 1.93 Å, order 1.16"], "other_bonds_between_the_two": ["Al–Cl 2.30 Å, order 0.64", "O–Al 1.82 Å, order 0.69"], "charge_on_the_first_reactants_atoms_e": 0.11}, {"what": "the reactants' complex", "enthalpy_over_the_free_reactants_at_298_K_kJ_mol": {"ωB97M-V": -226.8, "PW6B95-D3(BJ)": -229.3, "PBE0-D3(BJ)": -227.9, "r²SCAN-D4": -226.2, "range": "3.1 kJ/mol, 1% of their mean size", "signs": "agree"}, "entropy_at_298_K_J_mol_K": -200.4, "parting": ["Al–C 1.94 Å, order 1.16", "Al–Cl 2.23 Å, order 0.77"], "forming": ["Al–Cl 2.35 Å, order 0.54", "Al–C 4.07 Å, order 0.00"], "other_bonds_between_the_two": ["O–Al 1.80 Å, order 0.76"], "charge_on_the_first_reactants_atoms_e": 0.1}, {"what": "an intermediate with both the old and the new bonds", "enthalpy_over_the_free_reactants_at_298_K_kJ_mol": {"ωB97M-V": -115.6, "PW6B95-D3(BJ)": -122.0, "PBE0-D3(BJ)": -124.0, "r²SCAN-D4": -121.3, "range": "8.4 kJ/mol, 7% of their mean size", "signs": "agree"}, "entropy_at_298_K_J_mol_K": -201.6, "parting": ["Al–C 2.16 Å, order 0.53", "Al–Cl 2.24 Å, order 0.73"], "forming": ["Al–Cl 2.30 Å, order 0.60", "Al–C 2.04 Å, order 0.75"], "other_bonds_between_the_two": ["Al–Al 2.78 Å, order 0.15"], "charge_on_the_first_reactants_atoms_e": 0.09}]}], "rates": {"no_saddle": "The methods enter only by the reaction's free energy, so their agreement says nothing of the rate's error.", "°C": [100, 200, 300, 400], "log10_rate_constant_cm3_per_molecule_and_s": {"hard spheres": [-9.6, -9.5, -9.5, -9.4]}, "ωB97M-V_log10_chance_per_collision": [0.0, 0.0, 0.0, 0.0], "ωB97M-V_limited_at_300_°C_by": "the reactants' meeting, so this is only a ceiling, and the need to line up can make the real rate far lower"}, "doubts": ["Some of these results are doubtful; see the notes after them."], "notes_on_the_results": {"doubts": ["At 100 °C and 1 bar a complex's free energy in ωB97M-V is 137 kJ/mol under both the free reactants' and the products'. So once collisions have cooled it the pair can be held there, and the products may come far more slowly than this rate, which counts only free reactants."]}, "run_times": ["search over shapes, conformers and spins, with the learned potential OrbMol-v2, 4 runs (4 to 20 atoms): 13 to 94 s each on 4 vCPUs (AMD EPYC).", "ωB97X-D3(BJ) relaxations and vibrations, and single points in four functionals, in PySCF, 2 runs (17 to 20 atoms): 726 to 980 s each on 8 vCPUs (AMD EPYC, Intel Xeon).", "ωB97X-D3(BJ) relaxations and vibrations, and single points in four functionals, in PySCF, 2 runs (4 to 7 atoms): 68 to 96 s each on 4 vCPUs (AMD EPYC).", "search for a reaction's path, with the learned potential OrbMol-v2 (24 atoms): 803 s on 16 vCPUs (AMD EPYC).", "ωB97X-D3(BJ) single points along a path, in PySCF, 2 runs (24 atoms): 614 to 814 s each on 16 vCPUs (AMD EPYC).", "ωB97X-D3(BJ) relaxation of a complex, its vibrations, and single points in four functionals, in PySCF, 3 runs (24 atoms): 2,095 to 2,556 s each on 16 vCPUs (AMD EPYC, Intel Xeon).", "CCSD(T) in a triple-zeta basis, and MP2 in that and a quadruple-zeta one, in PySCF, 2 runs (17 to 20 atoms): 1,510 to 2,099 s each on 16 vCPUs (AMD EPYC, Intel Xeon).", "CCSD(T) in a triple-zeta basis, and MP2 in that and a quadruple-zeta one, in PySCF (4 atoms): 81 s on 4 vCPUs (AMD EPYC).", "CCSD(T) in a triple-zeta basis, and MP2 in that and a quadruple-zeta one, in PySCF (7 atoms): 114 s on 8 vCPUs (AMD EPYC)."]}